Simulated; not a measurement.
{"material": "Pnnm CrB₄(001) on P-3m1 CaZn₂As₂(0001)", "family": "metals on semiconductors and insulators", "design": {"substrate": "CaZn2As2", "film": "CrB4", "fit": 1}, "method": "One abrupt interface between two stoichiometric slabs in vacuum, at 0 K, with the film strained to the substrate. Indices are on the axes of each space group's standard setting. Each crystal was relaxed beforehand in r²SCAN+rVV10 in VASP. The learned potential PET-MAD ranked its faces and endings, and with D3 chose the arrangement, and but for magnetic metals and some other magnets set the film's thinning and inner displacements and each slab's far face, which DFT holds as they are. r²SCAN+rVV10 in our DFT code (PAW, 480 eV, dipole correction) relaxed up to 6 Å on each side of the interface, and the same atoms of each slab alone, for up to three pairs of endings. The values are those of the pair with the highest work of separation less the cost of its two cuts, which is the potential's less what the bare slabs gain in DFT. Band edges are those of the unstrained bulk crystals in HSE06, plus any spin–orbit shift from r²SCAN in VASP, lined up by the atoms' potentials in each slab's middle, and followed to the interface along any field there.", "check_against_measurements": {"summary": "The barriers were compared with published measurements on 249 pairs, whatever face was measured and with a pair's two barriers related by its measured gap, and were 0.45 eV off for electrons and 0.53 for holes (root mean square), with the largest misses on wide gaps. Their differences between two substrates under one metal beat predicting none, though for electrons only narrowly without the gaps of over 5 eV, but those between two metals on one substrate didn't: they were 0.44 eV off against 0.38, though 70% of those measured at 0.2 eV or more had the right sign. The works were compared with those of 62 pairs, mostly from liquid drops on ceramics or glass and then raised by 28% (the median by which the solid metals' calculated surface energies exceed their liquids' measured surface tensions), and were 0.76 J/m² too high on average, most of all on nitrides, SiC and diamond, and their differences were worse than predicting none (1.04 against 0.54 J/m²). The dipole is unchecked. Where two metals' barriers were calculated to differ by 0.65 eV or more, the measured difference was typically a third of that, so a ranking of metals is the calculation's, and may not hold in real contacts. The 25 electron barriers that were calculated at 0.6 eV or less, with 1.5 eV or more for holes, were 0.5 eV too low on average. About a fifth of the library was added after this comparison: most of its magnets, ordered alloys and semimetals, every crystal of over 24 atoms, and those with Pr, Nd or a noble gas. Eleven electron barriers with those metals, seven of them Cr's, were then 0.77 eV off, or 0.43 without Cr on BN, which was 2.2 eV too low. Three more were stopped unfinished.", "properties": {"electron barrier": {"bar": "missed, with an error in a change of substrate of 0.63 eV, against a bar of 0.40 and 1.31 for predicting no change", "least_change_taken_as_resolved": "0.65 eV"}, "hole barrier": {"bar": "missed, with an error in a change of substrate of 0.80 eV, against a bar of 0.40 and 1.71 for predicting no change", "least_change_taken_as_resolved": "0.8 eV"}}, "failed": {"a barrier's change between two metals on one substrate": "an error of 0.44 eV, against a bar of 0.40 and 0.38 for predicting no change", "work of separation": "an error in a change of 1.04 J/m², against a bar of 0.45 and 0.54 for predicting no change"}}, "known_limit": "Against measurements of liquid metals on crystals with a gap, this method's works of separation did worse than predicting no change. They are those of ideal, clean faces, and can be many times the measured ones, above all on diamond, SiC and nitrides.", "warnings": ["Nothing tests how far the two crystals would react in time, or whether this interface could be grown. Other faces, endings or oxygen contents can give very different values."], "substrate": {"formula": "CaZn2As2", "space_group": "P-3m1", "lattice_lengths_A": [4.134, 4.134, 6.963], "face": "(0001)", "cells_in_the_ending": 1, "outer_planes_before_relaxing": "Zn, As at 0.8 Å, Ca at 2.6 Å", "on_the_relaxed_bare_face": "each element's outermost atom lies at a depth of 0.0 Å for Zn, 0.4 Å for As and 2.3 Å for Ca", "hse06_gap_eV": 1.21, "r2scan_rvv10_gap_without_spin_orbit_coupling_eV": 0.89, "spin_orbit_coupling_included": true, "bare_ionisation_energy_eV": 4.57, "bare_electron_affinity_eV": 3.36}, "film": {"formula": "CrB4", "space_group": "Pnnm", "lattice_lengths_A": [4.706, 5.452, 2.845], "face": "(001)", "cells_in_the_ending": 1, "outer_planes_before_relaxing": "CrB₄, CrB₄ at 1.4 Å, CrB₄ at 2.8 Å", "on_the_relaxed_bare_face": "each element's outermost atom lies at a depth of 0.0 Å for B and 0.1 Å for Cr", "note": "The lattice lengths are the unstrained crystal's, and the bare levels the strained film's.", "bare_work_function_eV": 4.82}, "fit": "4 cells of CrB₄(001) on 7 of CaZn₂As₂(0001), with [210] along [5-4-10], in 103.6 Å² and 280 atoms; the film is strained by +0.6% and +0.3% in the plane and −0.1% along its normal", "values": {"electron_barrier_eV": 0.83, "hole_barrier_eV": 0.38, "work_of_separation_J_per_m2": 1.72, "shortest_distance_across_A": 2.13, "interface_dipole_eV": 0.63}, "standard_errors": {}, "definitions": {"electron_barrier_eV": "The substrate's conduction edge less the Fermi level.", "hole_barrier_eV": "The Fermi level less the substrate's valence edge.", "work_of_separation_J_per_m2": "The energy to part the interface into two relaxed slabs, with the film still strained.", "shortest_distance_across_A": "The shortest distance between an atom of the substrate and one of the film.", "interface_dipole_eV": "How far joining raises the film's levels against the substrate's, from where a common vacuum level puts them."}, "search": ["the learned potential PET-MAD, with D3's dispersion, relaxed 32 placings, and has a work of separation of 1.89 J/m² for this one", "CaZn₂As₂ ends, before relaxing and in one cell of its face, in Zn, As at 0.8 Å, Ca at 2.6 Å", "CrB₄ ends, before relaxing and in one cell of its face, in CrB₄, CrB₄ at 1.4 Å, CrB₄ at 2.8 Å"], "other_endings": [], "bonding": "shortest distance across 2.13 Å (B–Zn, the film's atom first); contacts within 1.17 times their covalent radii and 0.7 Å of both atoms' shortest: B–Zn 8.7 per nm² at 2.13–2.36 Å, B–As 1.9 per nm² at 2.20–2.22 Å, Cr–Zn 4.8 per nm² at 2.47–2.77 Å, Cr–As 3.9 per nm² at 2.64–2.79 Å", "structure": {"cell_A": [[-2.067, 10.739, 0.0], [-8.267, -7.16, 0.0], [0.0, 0.0, 50.4]], "symbols": "Zn As Ca As Zn Zn As Ca As Zn Zn As Ca As Zn Zn As Ca As Zn Zn As Ca As Zn Zn As Ca As Zn Zn As Ca As Zn Zn As Ca As Zn Zn As Ca As Zn Zn As Ca As Zn Zn As Ca As Zn Zn As Ca As Zn Zn As Ca As Zn Zn As Ca As Zn Zn As Ca As Zn Zn As Ca As Zn Zn As Ca As Zn Zn As Ca As Zn Zn As Ca As Zn Zn As Ca As Zn Zn As Ca As Zn Zn As Ca As Zn Zn As Ca As Zn Zn As Ca As Zn Zn As Ca As Zn Zn As Ca As Zn Zn As Ca As Zn Zn As Ca As Zn Cr B B B B Cr B B B B Cr B B B B Cr B B B B Cr B B B B Cr B B B B Cr B B B B Cr B B B B Cr B B B B Cr B B B B Cr B B B B Cr B B B B Cr B B B B Cr B B B B Cr B B B B Cr B B B B Cr B B B B Cr B B B B Cr B B B B Cr B B B B Cr B B B B Cr B B B B Cr B B B B Cr B B B B Cr B B B B Cr B B B B Cr B B B B Cr B B B B", "substrate_atoms": 140, "positions_from_the_learned_potential_A": [[-4.13, -2.39, 7.25], [-6.2, -1.19, 7.62], [-6.2, -3.57, 9.56], [-4.13, -2.39, 11.36], [-6.2, -1.19, 12.13], [-4.13, -2.39, 13.95], [-6.2, -1.19, 14.72], [-6.2, -3.58, 16.52], [-4.13, -2.39, 18.32], [-6.2, -1.19, 19.09], [-4.13, -2.39, 20.91], [-6.2, -1.19, 21.68], [-6.2, -3.58, 23.48], [-4.13, -2.39, 25.28], [-6.2, -1.19, 26.06], [-4.13, -2.39, 27.87], [-6.18, -1.19, 28.63], [-6.2, -3.6, 30.37], [-4.12, -2.46, 32.1], [-6.15, -1.38, 33.1], [-6.2, 1.19, 7.25], [-8.27, 2.39, 7.62], [-8.26, 0.0, 9.56], [-6.2, 1.19, 11.36], [-8.27, 2.39, 12.13], [-6.2, 1.19, 13.95], [-8.27, 2.39, 14.72], [-8.27, 0.0, 16.52], [-6.2, 1.19, 18.32], [-8.27, 2.39, 19.09], [-6.2, 1.19, 20.91], [-8.27, 2.39, 21.68], [-8.27, 0.0, 23.48], [-6.2, 1.19, 25.28], [-8.27, 2.39, 26.06], [-6.2, 1.19, 27.87], [-8.26, 2.42, 28.65], [-8.25, 0.04, 30.28], [-6.11, 1.05, 32.63], [-8.66, 2.19, 33.08], [-2.07, 1.19, 7.25], [-4.14, 2.39, 7.62], [-4.13, 0.0, 9.56], [-2.07, 1.19, 11.36], [-4.13, 2.39, 12.13], [-2.07, 1.19, 13.95], [-4.13, 2.39, 14.72], [-4.13, 0.0, 16.52], [-2.07, 1.19, 18.32], [-4.13, 2.39, 19.09], [-2.07, 1.19, 20.91], [-4.13, 2.39, 21.68], [-4.13, 0.0, 23.48], [-2.07, 1.19, 25.28], [-4.13, 2.39, 26.06], [-2.07, 1.19, 27.87], [-4.15, 2.38, 28.71], [-4.13, 0.0, 30.53], [-1.89, 1.23, 32.64], [-3.96, 2.47, 32.91], [-4.13, 4.77, 7.25], [-6.2, 5.97, 7.62], [-6.2, 3.58, 9.56], [-4.13, 4.77, 11.36], [-6.2, 5.97, 12.13], [-4.13, 4.77, 13.95], [-6.2, 5.97, 14.72], [-6.2, 3.58, 16.52], [-4.13, 4.77, 18.32], [-6.2, 5.97, 19.09], [-4.13, 4.77, 20.91], [-6.2, 5.97, 21.68], [-6.2, 3.58, 23.48], [-4.13, 4.77, 25.28], [-6.2, 5.97, 26.06], [-4.13, 4.77, 27.87], [-6.22, 5.92, 28.65], [-6.22, 3.54, 30.62], [-4.15, 4.85, 32.32], [-6.16, 6.01, 33.21], [-8.27, 4.77, 7.25], [-8.27, -4.77, 7.62], [-8.26, -7.15, 9.56], [-8.27, 4.77, 11.36], [-8.27, -4.77, 12.13], [-8.27, 4.77, 13.95], [-8.27, -4.77, 14.72], [0.0, 0.0, 16.52], [-8.27, 4.77, 18.32], [-8.27, -4.77, 19.09], [-8.27, 4.77, 20.91], [-8.27, -4.77, 21.68], [0.0, 0.0, 23.48], [-8.27, 4.77, 25.28], [-8.27, -4.77, 26.06], [-8.27, 4.77, 27.87], [-8.28, -4.79, 28.66], [-0.02, 0.01, 30.49], [-8.4, 4.6, 32.65], [-8.21, -4.34, 32.87], [-8.27, -2.39, 7.25], [-2.07, 5.97, 7.62], [-2.06, 3.58, 9.56], [-8.27, -2.39, 11.36], [-2.07, 5.97, 12.13], [-8.27, -2.39, 13.95], [-2.07, 5.97, 14.72], [-2.07, 3.58, 16.52], [-8.27, -2.39, 18.32], [-2.07, 5.97, 19.09], [-8.27, -2.39, 20.91], [-2.07, 5.97, 21.68], [-2.07, 3.58, 23.48], [-8.27, -2.39, 25.28], [-2.07, 5.97, 26.06], [-8.27, -2.39, 27.87], [-2.07, 5.96, 28.59], [-2.06, 3.62, 30.42], [-8.18, -2.22, 31.91], [-1.95, 5.98, 32.82], [-2.07, 8.35, 7.25], [-2.07, -1.19, 7.62], [-4.13, 7.16, 9.56], [-2.07, 8.35, 11.36], [-2.07, -1.19, 12.13], [-2.07, 8.35, 13.95], [-2.07, -1.19, 14.72], [-4.13, 7.16, 16.52], [-2.07, 8.35, 18.32], [-2.07, -1.19, 19.09], [-2.07, 8.35, 20.91], [-2.07, -1.19, 21.68], [-4.13, 7.16, 23.48], [-2.07, 8.35, 25.28], [-2.07, -1.19, 26.06], [-2.07, 8.35, 27.87], [-2.08, -1.18, 28.64], [-4.17, 7.11, 30.31], [-2.12, 8.25, 31.85], [-2.02, -1.47, 32.82], [-8.35, -5.95, 43.12], [-2.03, 6.66, 43.06], [-1.24, -0.65, 43.07], [-9.3, 0.82, 43.15], [-4.31, 8.77, 43.15], [-2.67, 8.37, 41.83], [-4.68, 7.61, 41.91], [-8.93, 1.98, 41.91], [-2.04, 10.33, 41.88], [-3.29, 6.42, 41.88], [-8.35, -5.95, 40.42], [-2.15, 6.7, 40.43], [-1.12, -0.69, 40.43], [-9.34, 0.9, 40.44], [-4.26, 8.69, 40.43], [-2.67, 8.37, 39.03], [-4.7, 7.64, 39.03], [-8.9, 1.94, 39.03], [-2.04, 10.32, 39.03], [-3.29, 6.43, 39.03], [-8.35, -5.94, 37.6], [-2.16, 6.69, 37.63], [-1.09, -0.68, 37.62], [-9.33, 0.87, 37.63], [-4.27, 8.7, 37.62], [-2.66, 8.38, 36.26], [-4.69, 7.61, 36.17], [-8.91, 1.96, 36.19], [-2.02, 10.33, 36.16], [-3.28, 6.41, 36.18], [-8.34, -5.95, 34.75], [-2.06, 6.71, 34.98], [-1.22, -0.68, 34.99], [-9.28, 0.86, 34.85], [-4.3, 8.76, 34.93], [-4.22, -2.37, 43.12], [-6.16, 3.08, 43.06], [-5.37, -4.23, 43.07], [-5.16, 4.4, 43.15], [-8.44, 5.19, 43.15], [-6.8, 4.79, 41.83], [-8.81, 4.03, 41.91], [-4.79, 5.56, 41.91], [-6.18, 6.75, 41.88], [-7.42, 2.84, 41.88], [-4.22, -2.37, 40.42], [-6.28, 3.12, 40.43], [-5.25, -4.27, 40.43], [-5.21, 4.48, 40.44], [-8.39, 5.11, 40.43], [-6.8, 4.79, 39.03], [-8.83, 4.06, 39.03], [-4.77, 5.52, 39.03], [-6.18, 6.74, 39.03], [-7.42, 2.85, 39.03], [-4.22, -2.36, 37.64], [-6.3, 3.12, 37.63], [-5.24, -4.26, 37.64], [-5.2, 4.47, 37.63], [-8.41, 5.13, 37.61], [-6.81, 4.81, 36.25], [-8.82, 4.07, 36.13], [-4.79, 5.58, 36.19], [-6.2, 6.78, 36.22], [-7.45, 2.85, 36.21], [-4.24, -2.38, 34.79], [-6.2, 3.11, 35.06], [-5.32, -4.21, 34.97], [-5.21, 4.44, 34.95], [-8.36, 5.16, 34.76], [-7.32, 1.21, 43.12], [-7.2, -4.08, 43.06], [-8.47, -0.65, 43.07], [-6.2, -2.76, 43.15], [-1.2, 5.19, 43.15], [-7.83, -2.37, 41.83], [-1.58, 4.03, 41.91], [-5.83, -1.6, 41.91], [-7.21, -0.41, 41.88], [-8.46, -4.32, 41.88], [-7.32, 1.21, 40.42], [-7.31, -4.04, 40.43], [-8.35, -0.69, 40.43], [-6.24, -2.68, 40.44], [-1.16, 5.11, 40.43], [-7.83, -2.37, 39.03], [-1.6, 4.06, 39.03], [-5.8, -1.64, 39.03], [-7.21, -0.42, 39.03], [-8.46, -4.31, 39.03], [-7.31, 1.22, 37.64], [-7.35, -4.05, 37.62], [-8.33, -0.69, 37.63], [-6.24, -2.71, 37.63], [-1.17, 5.11, 37.61], [-7.83, -2.37, 36.24], [-1.59, 4.04, 36.13], [-5.81, -1.66, 36.19], [-7.18, -0.41, 36.19], [-8.46, -4.34, 36.15], [-7.31, 1.22, 34.92], [-7.26, -4.07, 34.91], [-8.43, -0.64, 35.01], [-6.24, -2.73, 34.85], [-1.2, 5.21, 34.9], [-3.18, 4.79, 43.12], [-3.06, -0.5, 43.06], [-4.34, 2.93, 43.07], [-2.06, 0.82, 43.15], [-5.34, 1.61, 43.15], [-3.7, 1.21, 41.83], [-5.71, 0.45, 41.91], [-1.69, 1.98, 41.91], [-3.08, 3.17, 41.88], [-4.32, -0.74, 41.88], [-3.18, 4.79, 40.42], [-3.18, -0.46, 40.43], [-4.22, 2.89, 40.43], [-2.11, 0.9, 40.44], [-5.29, 1.53, 40.43], [-3.7, 1.21, 39.03], [-5.73, 0.48, 39.03], [-1.67, 1.94, 39.03], [-3.08, 3.16, 39.03], [-4.32, -0.73, 39.03], [-3.18, 4.79, 37.64], [-3.2, -0.47, 37.61], [-4.2, 2.89, 37.63], [-2.1, 0.89, 37.6], [-5.29, 1.54, 37.61], [-3.7, 1.21, 36.23], [-5.7, 0.48, 36.14], [-1.69, 1.96, 36.11], [-3.08, 3.18, 36.19], [-4.35, -0.75, 36.18], [-3.22, 4.81, 34.84], [-3.1, -0.49, 35.04], [-4.32, 2.95, 34.99], [-2.11, 0.84, 34.78], [-5.31, 1.63, 34.74]], "relaxed_positions_A": [[-4.13, -2.39, 7.25], [-6.2, -1.19, 7.62], [-6.2, -3.57, 9.56], [-4.13, -2.39, 11.36], [-6.2, -1.19, 12.13], [-4.13, -2.39, 13.95], [-6.2, -1.19, 14.72], [-6.2, -3.58, 16.52], [-4.13, -2.39, 18.32], [-6.2, -1.19, 19.09], [-4.13, -2.39, 20.91], [-6.2, -1.19, 21.68], [-6.2, -3.58, 23.48], [-4.13, -2.39, 25.28], [-6.2, -1.19, 26.06], [-4.13, -2.39, 27.87], [-6.17, -1.19, 28.61], [-6.18, -3.58, 30.38], [-4.09, -2.37, 32.07], [-6.13, -1.36, 33.09], [-6.2, 1.19, 7.25], [-8.27, 2.39, 7.62], [-8.26, 0.0, 9.56], [-6.2, 1.19, 11.36], [-8.27, 2.39, 12.13], [-6.2, 1.19, 13.95], [-8.27, 2.39, 14.72], [-8.27, 0.0, 16.52], [-6.2, 1.19, 18.32], [-8.27, 2.39, 19.09], [-6.2, 1.19, 20.91], [-8.27, 2.39, 21.68], [-8.27, 0.0, 23.48], [-6.2, 1.19, 25.28], [-8.27, 2.39, 26.06], [-6.2, 1.19, 27.87], [-8.25, 2.42, 28.64], [-8.21, 0.02, 30.29], [-6.16, 1.08, 32.58], [-8.52, 2.19, 33.04], [-2.07, 1.19, 7.25], [-4.14, 2.39, 7.62], [-4.13, 0.0, 9.56], [-2.07, 1.19, 11.36], [-4.13, 2.39, 12.13], [-2.07, 1.19, 13.95], [-4.13, 2.39, 14.72], [-4.13, 0.0, 16.52], [-2.07, 1.19, 18.32], [-4.13, 2.39, 19.09], [-2.07, 1.19, 20.91], [-4.13, 2.39, 21.68], [-4.13, 0.0, 23.48], [-2.07, 1.19, 25.28], [-4.13, 2.39, 26.06], [-2.07, 1.19, 27.87], [-4.14, 2.39, 28.7], [-4.14, 0.03, 30.53], [-1.91, 1.23, 32.68], [-4.01, 2.48, 32.92], [-4.13, 4.77, 7.25], [-6.2, 5.97, 7.62], [-6.2, 3.58, 9.56], [-4.13, 4.77, 11.36], [-6.2, 5.97, 12.13], [-4.13, 4.77, 13.95], [-6.2, 5.97, 14.72], [-6.2, 3.58, 16.52], [-4.13, 4.77, 18.32], [-6.2, 5.97, 19.09], [-4.13, 4.77, 20.91], [-6.2, 5.97, 21.68], [-6.2, 3.58, 23.48], [-4.13, 4.77, 25.28], [-6.2, 5.97, 26.06], [-4.13, 4.77, 27.87], [-6.21, 5.93, 28.65], [-6.21, 3.54, 30.64], [-4.2, 4.9, 32.41], [-6.24, 6.15, 33.09], [-8.27, 4.77, 7.25], [-8.27, -4.77, 7.62], [-8.26, -7.15, 9.56], [-8.27, 4.77, 11.36], [-8.27, -4.77, 12.13], [-8.27, 4.77, 13.95], [-8.27, -4.77, 14.72], [0.0, 0.0, 16.52], [-8.27, 4.77, 18.32], [-8.27, -4.77, 19.09], [-8.27, 4.77, 20.91], [-8.27, -4.77, 21.68], [0.0, 0.0, 23.48], [-8.27, 4.77, 25.28], [-8.27, -4.77, 26.06], [-8.27, 4.77, 27.87], [-8.27, -4.78, 28.65], [0.0, 0.0, 30.5], [-8.38, 4.65, 32.63], [-8.22, -4.38, 32.87], [-8.27, -2.39, 7.25], [-2.07, 5.97, 7.62], [-2.06, 3.58, 9.56], [-8.27, -2.39, 11.36], [-2.07, 5.97, 12.13], [-8.27, -2.39, 13.95], [-2.07, 5.97, 14.72], [-2.07, 3.58, 16.52], [-8.27, -2.39, 18.32], [-2.07, 5.97, 19.09], [-8.27, -2.39, 20.91], [-2.07, 5.97, 21.68], [-2.07, 3.58, 23.48], [-8.27, -2.39, 25.28], [-2.07, 5.97, 26.06], [-8.27, -2.39, 27.87], [-2.06, 5.96, 28.59], [-2.07, 3.63, 30.44], [-8.19, -2.25, 31.92], [-1.96, 5.96, 32.84], [-2.07, 8.35, 7.25], [-2.07, -1.19, 7.62], [-4.13, 7.16, 9.56], [-2.07, 8.35, 11.36], [-2.07, -1.19, 12.13], [-2.07, 8.35, 13.95], [-2.07, -1.19, 14.72], [-4.13, 7.16, 16.52], [-2.07, 8.35, 18.32], [-2.07, -1.19, 19.09], [-2.07, 8.35, 20.91], [-2.07, -1.19, 21.68], [-4.13, 7.16, 23.48], [-2.07, 8.35, 25.28], [-2.07, -1.19, 26.06], [-2.07, 8.35, 27.87], [-2.07, -1.17, 28.64], [-4.16, 7.14, 30.33], [-2.04, 8.23, 31.87], [-1.91, -1.45, 32.82], [-8.37, -5.98, 43.15], [-2.05, 6.62, 43.09], [-1.25, -0.68, 43.1], [-9.31, 0.79, 43.18], [-4.32, 8.73, 43.17], [-2.68, 8.34, 41.85], [-4.69, 7.58, 41.93], [-8.94, 1.94, 41.94], [-2.06, 10.3, 41.9], [-3.31, 6.38, 41.9], [-8.37, -5.98, 40.44], [-2.16, 6.66, 40.46], [-1.14, -0.72, 40.46], [-9.36, 0.86, 40.46], [-4.28, 8.66, 40.46], [-2.68, 8.34, 39.06], [-4.72, 7.6, 39.06], [-8.92, 1.91, 39.06], [-2.06, 10.29, 39.05], [-3.3, 6.39, 39.06], [-8.37, -5.98, 37.62], [-2.18, 6.66, 37.64], [-1.11, -0.73, 37.63], [-9.35, 0.85, 37.64], [-4.28, 8.67, 37.63], [-2.68, 8.35, 36.25], [-4.71, 7.57, 36.16], [-8.93, 1.93, 36.2], [-2.04, 10.29, 36.17], [-3.3, 6.4, 36.18], [-8.39, -5.96, 34.81], [-2.04, 6.7, 35.0], [-1.26, -0.72, 34.96], [-9.28, 0.87, 34.79], [-4.33, 8.74, 34.9], [-4.23, -2.4, 43.15], [-6.18, 3.04, 43.09], [-5.39, -4.26, 43.1], [-5.18, 4.37, 43.18], [-8.46, 5.15, 43.17], [-6.82, 4.76, 41.85], [-8.83, 4.0, 41.93], [-4.81, 5.52, 41.94], [-6.19, 6.72, 41.9], [-7.44, 2.8, 41.9], [-4.23, -2.4, 40.44], [-6.3, 3.08, 40.46], [-5.27, -4.3, 40.46], [-5.23, 4.44, 40.46], [-8.41, 5.08, 40.46], [-6.82, 4.76, 39.06], [-8.85, 4.03, 39.06], [-4.78, 5.49, 39.06], [-6.19, 6.71, 39.05], [-7.44, 2.81, 39.06], [-4.24, -2.4, 37.65], [-6.32, 3.08, 37.66], [-5.25, -4.3, 37.65], [-5.21, 4.43, 37.64], [-8.42, 5.1, 37.62], [-6.81, 4.76, 36.24], [-8.85, 4.03, 36.15], [-4.78, 5.56, 36.18], [-6.21, 6.74, 36.21], [-7.48, 2.82, 36.23], [-4.3, -2.44, 34.83], [-6.21, 3.06, 35.09], [-5.34, -4.24, 34.93], [-5.22, 4.39, 34.99], [-8.41, 5.14, 34.8], [-7.33, 1.18, 43.15], [-7.21, -4.12, 43.09], [-8.49, -0.68, 43.1], [-6.21, -2.79, 43.18], [-1.22, 5.15, 43.17], [-7.85, -2.4, 41.85], [-1.59, 4.0, 41.93], [-5.84, -1.64, 41.94], [-7.23, -0.44, 41.9], [-8.47, -4.36, 41.9], [-7.33, 1.18, 40.44], [-7.33, -4.08, 40.46], [-8.37, -0.72, 40.46], [-6.26, -2.72, 40.46], [-1.18, 5.08, 40.46], [-7.85, -2.4, 39.06], [-1.62, 4.03, 39.06], [-5.82, -1.67, 39.06], [-7.23, -0.45, 39.05], [-8.47, -4.35, 39.06], [-7.33, 1.18, 37.67], [-7.36, -4.08, 37.63], [-8.35, -0.72, 37.65], [-6.25, -2.74, 37.64], [-1.19, 5.09, 37.63], [-7.85, -2.41, 36.24], [-1.62, 3.99, 36.16], [-5.83, -1.67, 36.2], [-7.2, -0.44, 36.22], [-8.48, -4.36, 36.18], [-7.33, 1.19, 34.96], [-7.29, -4.08, 34.9], [-8.47, -0.66, 35.03], [-6.28, -2.73, 34.83], [-1.22, 5.2, 34.94], [-3.2, 4.76, 43.15], [-3.08, -0.54, 43.09], [-4.35, 2.9, 43.1], [-2.08, 0.79, 43.18], [-5.35, 1.57, 43.17], [-3.72, 1.18, 41.85], [-5.73, 0.42, 41.93], [-1.71, 1.94, 41.94], [-3.09, 3.14, 41.9], [-4.34, -0.78, 41.9], [-3.2, 4.76, 40.44], [-3.2, -0.5, 40.46], [-4.24, 2.86, 40.46], [-2.13, 0.86, 40.46], [-5.31, 1.5, 40.46], [-3.72, 1.18, 39.06], [-5.75, 0.45, 39.06], [-1.68, 1.91, 39.06], [-3.09, 3.13, 39.05], [-4.34, -0.77, 39.06], [-3.2, 4.76, 37.64], [-3.21, -0.51, 37.64], [-4.21, 2.86, 37.65], [-2.12, 0.85, 37.63], [-5.32, 1.52, 37.63], [-3.72, 1.17, 36.27], [-5.73, 0.44, 36.18], [-1.7, 1.94, 36.16], [-3.09, 3.13, 36.2], [-4.39, -0.77, 36.22], [-3.22, 4.74, 34.86], [-3.1, -0.52, 35.13], [-4.32, 2.89, 34.98], [-2.14, 0.82, 34.83], [-5.35, 1.59, 34.79]], "largest_force_eV_per_A": 0.029}, "run_times": ["structure search with the learned potential PET-MAD and D3 (280 atoms): 716 s on 16 vCPUs (AMD EPYC).", "r²SCAN+rVV10 potentials and edges of a bulk crystal in our DFT code (5 atoms): 8 s on 16 vCPUs (Intel Xeon).", "HSE06 band edges of a bulk crystal in our DFT code (5 atoms): 12 s on 16 vCPUs (Intel Xeon).", "r²SCAN+rVV10 relaxation of a slab in our DFT code, 3 runs (140 to 280 atoms): 70 to 1,527 s each on 16 vCPUs (AMD EPYC).", "r²SCAN+rVV10 single point of a slab in our DFT code (280 atoms): 618 s on 60 vCPUs (Intel Xeon).", "r²SCAN+rVV10 single point of a slab in our DFT code, 2 runs (140 atoms): 51 to 567 s each on 16 vCPUs (AMD EPYC)."]}